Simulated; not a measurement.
{"formula": "Fr2PtS2", "space_group": "Immm", "property": "Bader charges", "method": {"name": "r²SCAN+rVV10, with Bader's analysis of the density", "program": "our DFT code", "known_error": "In our tests on over 100 crystals, our DFT code's and VASP's mean charges of an element differed by 0.01 e in the median, and by about 0.3 e at most, in perchlorates, where our DFT code's match a calculation with all the electrons."}, "notes": ["A Bader charge is not an oxidation state: in a salt it's usually smaller, and in an alloy it also counts how the atoms share the space.", "Our own script averages the atoms' charges, and gives any maximum of the density on a bond between two like atoms of a non-metal or metalloid to those atoms.", "The values leave out spin–orbit coupling.", "The remaining notes are on the crystal's structure and ground state.", "Nearly all the compounds of Fr from which the hull is built are copies of like elements' compounds, so a missing competing phase is likelier than usual.", "The gap in r²SCAN+rVV10 is typically 20 to 30% too narrow, by our tests."], "structure": {"cell": {"a": 3.726, "b": 7.496, "c": 10.622}, "sites": [["Fr", "4i", 0, 0, 0.3082], ["Pt", "2b", 0, 0.5, 0.5], ["S", "4g", 0, 0.2002, 0]], "relaxed_in": "r²SCAN+rVV10", "starting_structure": "a guess, made by putting other elements into another crystal's structure, with its cell estimated from like compounds, by learned potentials and a fit to DFT's volumes"}, "values": {"mean_charges_e": {"Fr": 0.78, "Pt": 0.07, "S": -0.81}, "mean_basin_volumes_Å3": {"Fr": 36.7, "Pt": 23.4, "S": 25.8}}, "ground_state": {"method": "r²SCAN+rVV10", "program": "our DFT code", "energy_above_hull_meV_per_atom": 0, "magnetic_order": "none"}, "run_times": {"this_property": ["Our DFT code, r²SCAN+rVV10 single point with Bader charges (5 atoms, 288 k-points): 34 s on 4 vCPUs (Intel Xeon)."]}}